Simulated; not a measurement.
{"film": "amorphous In–Ga–Zn oxide (In:Ga:Zn = 3:1:2)", "defect": "an oxygen vacancy", "series": "Oxygen vacancies in amorphous In–Ga–Zn oxide (In:Ga:Zn = 3:1:2), from site to site", "method": "Plane-wave PAW DFT in our DFT code, at the one k-point (¼, ¼, ¼) and at the film's own fixed lattice. r²SCAN found the structures, with the middle of a smooth cutoff at 330 eV in the searches and then at 540 eV. HSE06, DD-PBE0 and HISS are single points at those structures, at 510 eV. DD-PBE0 has 1/ε∞ = 0.26 of exact exchange, by the film's calculated ε∞, and HISS is a double range-separated hybrid. An even number of electrons was relaxed without spin, and then tested for a lower magnetic state in r²SCAN, but in the hybrids only at saddles with a narrow gap. \"HSE06, relaxed\" is no single point, but has each structure converged again in HSE06. At each charge DFT relaxed starting structures about the site, and for a full shell that stayed there a learned potential proposed more. The lowest form at the site was taken, which needn't be the lowest in the cell. Where hops were searched, it then settled, step by step, into any lower minimum that it reaches with its electrons kept, either over less than 0.2 eV or, if that minimum is no hop away, by a way no higher than its lowest hop. Values are for the settled form unless they say otherwise. A vacancy lies at that O site of the perfect film which is left over when all O are matched to those by the least movement, so it can move while trapped electrons stay on some of the same metals. An ionised one often settles at another site, and its main level then includes that move. Annealing, which wasn't done, would let an ionised one find lower sites and the glass close up further about it, and so raise its levels. A hop moves an O or H by over 1.5 Å to another site, or changes what an H is bonded to. It keeps any trapped electrons at every minimum and saddle on its way, and in r²SCAN has a barrier back of at least 0.15 eV. Its barrier is r²SCAN's highest saddle over the start, with no zero-point energy or correction for images. Where it has several, those within 0.1 eV of that one were tested too, and some lower ones, as where its prefactor is large. Its rate adds the waiting time over any of them that lengthens the wait by a quarter or more in some method. An untested one may still be the slowest. A rate is along that one way, and counts no time in any minimum but the start. A hop's end may fall further. A single hop may be undone, so these aren't the activation energies of diffusion. Climbing-image nudged elastic bands (NEBs) ran towards the likeliest neighbouring minima. A saddle was sought at each hump, and any that converged was relaxed down both sides, until saddles, or NEBs with no hump, joined the two ends, or a few rounds had run. The lowest hops found are given, with each sort of end in turn. Rates are from harmonic transition-state theory with quantum modes and no thermal expansion, times Skodje and Truhlar's tunnelling factor for a parabolic barrier. A prefactor is one saddle's rate divided by exp(−barrier/kT), so it includes the zero-point energy, which the barrier leaves out. Every method's rate has r²SCAN's prefactor, in which any other mode within 15 cm⁻¹ of zero counts as 15. The modes are the whole cell's, at the lower cutoff. Structures and charges are r²SCAN's. In, Ga and Zn count as bonded to O within 2.65, 2.35 and 2.5 Å, and to H within 2.45, 2.2 and 2.25. A bond to O is broken or made if it passes that by 0.15 Å on both sides. Coordinates are in Å from the O, the vacant site, the H or the middle of two H.", "film's_making": "The film is modelled by 7 cubic, periodic and stoichiometric cells of 168 atoms, with no surface and no hydrogen of their own. A learned potential cooled each from a melt, at 10 K/ps from 1,900 to 700 K, at no pressure. 1 more of this film's cells was dropped for beginning to crystallise. r²SCAN relaxed the cells to zero pressure, though a cube keeps a shear stress of about 1 GPa, and aged them: it put a vacancy (neutral, and +2) or a proton at each O, or a hydride beside each metal atom, relaxed, undid that and relaxed again, and kept any form that was over 0.04 eV lower with no O–O or metal–metal bond. A wider search can still find lower ones. A sputtered or ALD film isn't made so, and its structure may differ.", "known_errors": "At 34 sites r²SCAN's search was repeated with twice the effort and another seed. Of their 50 lowest barriers, 37 stayed within 0.05 eV. The rest moved by a median of 24%, and three several-fold, mostly as the defect began in another form. At the full cutoff and with opposite finite differences, 12 hops' r²SCAN prefactors moved by 0.08 of a decade (root mean square; 20%), but the harmonic approximation itself wasn't tested. Converged again in cells eight times as large, in r²SCAN at the lower cutoff, 61 barriers moved by 0.10 eV (root mean square; 12% of their mean), and most where the defect rearranges the film widely. Nine more had saddles whose filled level lay over r²SCAN's conduction edge or within 0.3 eV of it, and at least four of those ionised. Even with their electrons kept at the defect, the nine fell by 25% on average (17% in HSE06 at those structures), and two by over 75%. At the same structures, 31 r²SCAN barriers differed in VASP by 0.05 eV (root mean square; 6%). Against the RPA at the same structures, 36 barriers of defects with H were on average 12% lower in r²SCAN, and 7 to 8% in HSE06 and DD-PBE0, while HISS's scattered by 12%. For 24 of bare vacancies, the root mean square difference was 5% in HSE06 and DD-PBE0, 10% in r²SCAN and 14% in HISS. ", "lab_check": "We found no measured barrier or rate that is known to be this defect's, so these values are unchecked. Models of films' anneals and transistors' drift that were built on like calculations have missed their tests against measurements.", "cell": {"atoms": "In36 Ga12 Zn24 O96", "side_Å": 12.97, "film's_density_g/cm³": 6.19}, "site": "cell 1, site 120 (In2Zn2), an O that was chosen at random, apart from its cell's others", "charges": [{"charge": "+2", "start": {"vacant_O_site_in_the_perfect_film": {"its_metals_(and_how_many_O_each_has)": "Zn at 1.96 Å (4 O), Zn at 2.05 Å (4 O), In at 2.11 Å (5 O), In at 2.31 Å (6 O)", "Bader_charge_e": -1.3, "electron's_potential_energy_over_the_mean_at_O_eV": 0.18}}, "search": "12 relaxations at neighbouring places, 20 NEBs and 24 saddles", "hops": [{"hop": "the vacancy moves", "saddles_on_the_way": 1, "at_the_highest": "a rearrangement on the way", "film's_change": {"furthest_move": "O by 2.31 Å", "move_over_0.5_Å": "3 O and 1 Zn", "bonds_broken": "3 In–O, 1 Ga–O and 1 Zn–O", "bonds_made": "3 In–O, 1 Ga–O and 2 Zn–O"}, "saddle": {"its_unstable_mode_moves_most": "O", "moving_O's_metals": "Zn at 1.90 Å (4 O), Zn at 1.93 Å (5 O), Ga at 1.93 Å (5 O)", "atoms_within_3.5_Å_of_the_moving_O_xyz": "O 0.00 0.00 0.00; Zn 1.19 -1.43 0.39; Zn -1.78 -0.19 -0.71; Ga 1.01 1.24 1.08; O -0.65 2.27 1.07; O 1.54 -0.50 2.16; O -1.18 -2.31 -1.27; O 2.13 1.96 -0.28; In -2.08 0.50 2.23; O 3.07 -0.85 -0.41; O -3.13 -0.32 0.70; O -2.70 1.83 -0.96", "imaginary_wavenumber_cm⁻¹": 66}, "end": {"metals_about_the_emptied_site": "InZn3"}, "end_over_the_start_eV": {"r²SCAN": -0.82, "HSE06": -0.84, "DD-PBE0": -0.85, "HISS": -0.96, "HSE06, relaxed": -0.86}, "barrier_eV": {"r²SCAN": 0.29, "HSE06": 0.35, "DD-PBE0": 0.36, "HISS": 0.4, "HSE06, relaxed": 0.34}, "barrier's_range_across_methods": {"eV": 0.11, "percent_of_their_mean": 32}, "zero-point_change_eV": -0.02, "rates": {"100 °C": {"prefactor_THz": 2.0, "log10_of_the_rate_per_second": {"r²SCAN": 8.4, "HSE06": 7.6, "DD-PBE0": 7.5, "HISS": 6.9, "HSE06, relaxed": 7.7}, "range_in_decades": 1.5}, "250 °C": {"prefactor_THz": 1.9, "log10_of_the_rate_per_second": {"r²SCAN": 9.5, "HSE06": 8.9, "DD-PBE0": 8.9, "HISS": 8.5, "HSE06, relaxed": 9.0}, "range_in_decades": 1.1}, "400 °C": {"prefactor_THz": 1.9, "log10_of_the_rate_per_second": {"r²SCAN": 10.1, "HSE06": 9.6, "DD-PBE0": 9.6, "HISS": 9.3, "HSE06, relaxed": 9.7}, "range_in_decades": 0.8}}}, {"hop": "the vacancy moves", "saddles_on_the_way": 3, "film's_change": {"furthest_move": "O by 1.61 Å", "move_over_0.5_Å": "6 O, 1 In and 2 Zn", "bonds_broken": "1 In–O and 4 Zn–O", "bonds_made": "3 In–O and 2 Zn–O"}, "saddle": {"its_unstable_mode_moves_most": "O", "moving_O's_metals": "Zn at 1.90 Å (4 O), Zn at 1.95 Å (4 O), In at 2.05 Å (5 O)", "atoms_within_3.5_Å_of_the_moving_O_xyz": "O 0.00 0.00 0.00; Zn 0.20 -0.58 1.80; Zn -1.61 1.08 -0.22; In 1.04 -1.52 -0.89; O 0.78 -2.39 1.08; O 1.67 0.50 -2.16; O -1.14 2.23 -1.75; O -3.05 -0.28 0.32; O -1.49 2.43 1.20; Zn 0.13 1.44 -2.85; Zn -2.55 -1.84 -0.66; O -1.41 -0.26 2.91; In 2.56 1.94 -0.94", "imaginary_wavenumber_cm⁻¹": 73}, "end": {"metals_about_the_emptied_site": "InZn2"}, "end_over_the_start_eV": {"r²SCAN": 0.27, "HSE06": 0.26, "DD-PBE0": 0.24, "HISS": 0.14, "HSE06, relaxed": 0.24}, "barrier_eV": {"r²SCAN": 0.45, "HSE06": 0.36, "DD-PBE0": 0.35, "HISS": 0.21, "HSE06, relaxed": 0.36}, "barrier's_range_across_methods": {"eV": 0.24, "percent_of_their_mean": 68}, "zero-point_change_eV": 0.07, "rates": {"100 °C": {"prefactor_THz": 0.069, "log10_of_the_rate_per_second": {"r²SCAN": 4.8, "HSE06": 5.9, "DD-PBE0": 6.1, "HISS": 8.0, "HSE06, relaxed": 6.0}, "range_in_decades": 3.2}, "250 °C": {"prefactor_THz": 0.092, "log10_of_the_rate_per_second": {"r²SCAN": 6.7, "HSE06": 7.4, "DD-PBE0": 7.6, "HISS": 8.9, "HSE06, relaxed": 7.5}, "range_in_decades": 2.3}, "400 °C": {"prefactor_THz": 0.1, "log10_of_the_rate_per_second": {"r²SCAN": 7.7, "HSE06": 8.3, "DD-PBE0": 8.4, "HISS": 9.4, "HSE06, relaxed": 8.3}, "range_in_decades": 1.8}}}, {"hop": "the vacancy moves", "saddles_on_the_way": 1, "film's_change": {"furthest_move": "O by 1.77 Å", "move_over_0.5_Å": "4 O", "bonds_broken": "2 In–O", "bonds_made": "4 In–O"}, "saddle": {"its_unstable_mode_moves_most": "O", "moving_O's_metals": "Zn at 1.88 Å (4 O), Zn at 1.96 Å (4 O), In at 2.05 Å (5 O)", "atoms_within_3.5_Å_of_the_moving_O_xyz": "O 0.00 0.00 0.00; Zn -1.22 -0.22 -1.42; Zn 0.30 -1.83 0.63; In 0.53 1.85 0.68; O -0.74 -2.08 -1.65; O 1.37 0.97 2.31; O -1.23 -1.78 1.91; In -2.49 -0.08 1.80; O 2.16 2.20 -0.64; O 1.74 -1.66 2.11; In 2.63 0.52 -1.85; O -0.58 3.25 -0.39; O -3.01 0.58 -1.28; O -0.88 1.25 -2.97", "imaginary_wavenumber_cm⁻¹": 139}, "end": {"metals_about_the_emptied_site": "In3Zn"}, "end_over_the_start_eV": {"r²SCAN": 0.03, "HSE06": 0.17, "DD-PBE0": 0.17, "HISS": 0.2, "HSE06, relaxed": 0.17}, "barrier_eV": {"r²SCAN": 0.55, "HSE06": 0.65, "DD-PBE0": 0.65, "HISS": 0.66, "HSE06, relaxed": 0.64}, "barrier's_range_across_methods": {"eV": 0.11, "percent_of_their_mean": 18}, "zero-point_change_eV": 0.0, "rates": {"100 °C": {"prefactor_THz": 4.7, "log10_of_the_rate_per_second": {"r²SCAN": 5.2, "HSE06": 3.8, "DD-PBE0": 3.9, "HISS": 3.7, "HSE06, relaxed": 4.0}, "range_in_decades": 1.5}, "250 °C": {"prefactor_THz": 4.9, "log10_of_the_rate_per_second": {"r²SCAN": 7.4, "HSE06": 6.4, "DD-PBE0": 6.4, "HISS": 6.3, "HSE06, relaxed": 6.5}, "range_in_decades": 1.1}, "400 °C": {"prefactor_THz": 5.0, "log10_of_the_rate_per_second": {"r²SCAN": 8.6, "HSE06": 7.8, "DD-PBE0": 7.8, "HISS": 7.7, "HSE06, relaxed": 7.9}, "range_in_decades": 0.8}}}]}, {"charge": "0", "start": {"vacant_O_site_in_the_perfect_film": {"its_metals_(and_how_many_O_each_has)": "Zn at 1.96 Å (4 O), Zn at 2.05 Å (4 O), In at 2.11 Å (5 O), In at 2.31 Å (6 O)", "Bader_charge_e": -1.3, "electron's_potential_energy_over_the_mean_at_O_eV": 0.18}, "trapped_electrons": {"of_the_highest_filled_level": "In with 4 O has 18% (and gains 0.59 e), Zn with 3 O has 13% (and gains 0.34 e)", "closest_of_those_metals": "In–Zn at 2.88 Å, against 3.49 in the perfect film"}}, "search": "13 relaxations at neighbouring places, 13 NEBs and 11 saddles", "ionising": "It can give electrons to the conduction band. In r²SCAN the lowest such way found has its top 0.00 eV over the start. That is only an upper bound, and has no rate, since the band lies well over its true edge at this k-point.", "hops": "None with a converged saddle and its electrons trapped all the way was found within about 3.5 eV, which doesn't show that there is none."}], "note_on_the_runs": "A run of rough relaxations has up to four, with the time of all and the steps of the longest.", "run_times": ["rough r²SCAN relaxations of a search, in our DFT code, 7 runs (167 atoms): 52 to 450 s each on 8 vCPUs (AMD EPYC, Intel Xeon).", "rough r²SCAN bands, with their saddles and descents, in our DFT code, 33 runs (167 atoms): 167 to 1,566 s each on 8 vCPUs (AMD EPYC).", "r²SCAN saddle search and single point, in our DFT code, 3 runs (167 atoms): 219 to 276 s each on 8 vCPUs (AMD EPYC).", "single points in HSE06, DD-PBE0, HISS, with the search for lower states, in our DFT code, 6 runs (167 atoms): 41 to 52 s each on one H200.", "HSE06 saddle search and single point, in our DFT code (167 atoms): 35 s on one H100.", "r²SCAN relaxation and single point, in our DFT code, 4 runs (167 atoms): 225 to 373 s each on 8 vCPUs (AMD EPYC, Intel Xeon).", "HSE06 relaxation and single point, in our DFT code, 2 runs (167 atoms): 23 to 30 s each on one H200.", "the whole cell's rough r²SCAN force constants, by finite differences, in our DFT code, 4 runs (167 atoms): 171 to 236 s each on one H200.", "HSE06 saddle search and single point, in our DFT code, 2 runs (167 atoms): 31 to 37 s each on one H200.", "HSE06 relaxation and single point, in our DFT code (167 atoms): 26 s on one H100."]}